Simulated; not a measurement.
{"material": "R-3m Pt₃Te₄(0001) on I4/mcm Ba₃SiO₅(112)", "family": "metals on semiconductors and insulators", "design": {"substrate": "Ba3SiO5", "film": "Pt3Te4", "fit": 1}, "method": "One abrupt interface between two stoichiometric slabs in vacuum, at 0 K, with the film strained to the substrate. Indices are on the axes of each space group's standard setting. Each crystal was relaxed beforehand in r²SCAN+rVV10 in VASP. The learned potential PET-MAD ranked its faces and endings, and with D3 chose the arrangement, and but for magnetic metals and some other magnets set the film's thinning and inner displacements and each slab's far face, which DFT holds as they are. r²SCAN+rVV10 in our DFT code (PAW, 480 eV, dipole correction) relaxed up to 6 Å on each side of the interface, and the same atoms of each slab alone, for up to three pairs of endings. The values are those of the pair with the highest work of separation less the cost of its two cuts, which is the potential's less what the bare slabs gain in DFT. Band edges are those of the unstrained bulk crystals in HSE06, plus any spin–orbit shift from r²SCAN in VASP, lined up by the atoms' potentials in each slab's middle, and followed to the interface along any field there.", "check_against_measurements": {"summary": "The barriers were compared with published measurements on 249 pairs, whatever face was measured and with a pair's two barriers related by its measured gap, and were 0.45 eV off for electrons and 0.53 for holes (root mean square), with the largest misses on wide gaps. Their differences between two substrates under one metal beat predicting none, though for electrons only narrowly without the gaps of over 5 eV, but those between two metals on one substrate didn't: they were 0.44 eV off against 0.38, though 70% of those measured at 0.2 eV or more had the right sign. The works were compared with those of 62 pairs, mostly from liquid drops on ceramics or glass and then raised by 28% (the median by which the solid metals' calculated surface energies exceed their liquids' measured surface tensions), and were 0.76 J/m² too high on average, most of all on nitrides, SiC and diamond, and their differences were worse than predicting none (1.04 against 0.54 J/m²). The dipole is unchecked. Where two metals' barriers were calculated to differ by 0.65 eV or more, the measured difference was typically a third of that, so a ranking of metals is the calculation's, and may not hold in real contacts. The 25 electron barriers that were calculated at 0.6 eV or less, with 1.5 eV or more for holes, were 0.5 eV too low on average. About a fifth of the library was added after this comparison: most of its magnets, ordered alloys and semimetals, every crystal of over 24 atoms, and those with Pr, Nd or a noble gas. Eleven electron barriers with those metals, seven of them Cr's, were then 0.77 eV off, or 0.43 without Cr on BN, which was 2.2 eV too low. Three more were stopped unfinished.", "properties": {"electron barrier": {"bar": "missed, with an error in a change of substrate of 0.63 eV, against a bar of 0.40 and 1.31 for predicting no change", "least_change_taken_as_resolved": "0.65 eV"}, "hole barrier": {"bar": "missed, with an error in a change of substrate of 0.80 eV, against a bar of 0.40 and 1.71 for predicting no change", "least_change_taken_as_resolved": "0.8 eV"}}, "failed": {"a barrier's change between two metals on one substrate": "an error of 0.44 eV, against a bar of 0.40 and 0.38 for predicting no change", "work of separation": "an error in a change of 1.04 J/m², against a bar of 0.45 and 0.54 for predicting no change"}}, "known_limit": "Against measurements of liquid metals on crystals with a gap, this method's works of separation did worse than predicting no change. They are those of ideal, clean faces, and can be many times the measured ones, above all on diamond, SiC and nitrides. Our DFT code often warns that a k-mesh, which is shifted off Γ, lacks the crystal's symmetry. For 107 bulk crystals with that warning, the HSE06 gaps were within 0.1 eV of VASP's. Its effect on the slabs is untested.", "warnings": ["Nothing tests how far the two crystals would react in time, or whether this interface could be grown. Other faces, endings or oxygen contents can give very different values."], "caution": "Some of these results are doubtful; see the notes after them.", "substrate": {"formula": "Ba3SiO5", "space_group": "I4/mcm", "lattice_lengths_A": [7.252, 7.252, 11.241], "face": "(112)", "cells_in_the_ending": 1, "outer_planes_before_relaxing": "Ba₂O, BaO₂ at 1.3 Å, O at 1.6 Å, Si₂O₂ at 1.9 Å (the cut goes through a plane of Ba₄O₂, and leaves it partly filled, with Ba₂O)", "on_the_relaxed_bare_face": "each element's outermost atom lies at a depth of 0.0 Å for Ba, 0.2 Å for O and 1.7 Å for Si", "hse06_gap_eV": 4.94, "r2scan_rvv10_gap_without_spin_orbit_coupling_eV": 3.93, "spin_orbit_coupling_included": true, "bare_ionisation_energy_eV": 3.23, "bare_electron_affinity_eV": -1.71}, "film": {"formula": "Pt3Te4", "space_group": "R-3m", "lattice_lengths_A": [3.997, 3.997, 36.232], "face": "(0001)", "cells_in_the_ending": 1, "outer_planes_before_relaxing": "Te, Pt at 1.2 Å, Pt at 2.7 Å", "on_the_relaxed_bare_face": "each element's outermost atom lies at a depth of 0.0 Å for Te and 1.3 Å for Pt", "note": "The lattice lengths are the unstrained crystal's, and the bare levels the strained film's.", "bare_work_function_eV": 4.72}, "fit": "12 cells of Pt₃Te₄(0001) on 2 of Ba₃SiO₅(112), with [1-210] along [11-1], in 156.1 Å² and 264 atoms; the film is strained by −1.2% and −4.8% in the plane and +5.0% along its normal", "values": {"electron_barrier_eV": 4.37, "hole_barrier_eV": 0.57, "work_of_separation_J_per_m2": 0.37, "shortest_distance_across_A": 3.38, "interface_dipole_eV": 2.06}, "standard_errors": {"electron_barrier_eV": 0.2, "hole_barrier_eV": 0.2, "interface_dipole_eV": 0.2}, "definitions": {"electron_barrier_eV": "The substrate's conduction edge less the Fermi level.", "hole_barrier_eV": "The Fermi level less the substrate's valence edge.", "work_of_separation_J_per_m2": "The energy to part the interface into two relaxed slabs, with the film still strained.", "shortest_distance_across_A": "The shortest distance between an atom of the substrate and one of the film.", "interface_dipole_eV": "How far joining raises the film's levels against the substrate's, from where a common vacuum level puts them.", "standard_errors": "Rough allowances for tied endings, a field in a slab, charge in r²SCAN's bands or a semimetal's gap on the k-mesh. They aren't statistical, and leave out the method's own error."}, "search": ["the learned potential PET-MAD, with D3's dispersion, relaxed 32 placings of 2 pairs of endings, and has a work of separation of 0.48 J/m² for this one", "Ba₃SiO₅ ends, before relaxing and in one cell of its face, in Ba₂O, BaO₂ at 1.3 Å, O at 1.6 Å, Si₂O₂ at 1.9 Å (the cut goes through a plane of Ba₄O₂, and leaves it partly filled, with Ba₂O)", "Pt₃Te₄ ends, before relaxing and in one cell of its face, in Te, Pt at 1.2 Å, Pt at 2.7 Å"], "other_endings": ["in the same DFT with Pt₃Te₄ ending in Te, Pt at 1.4 Å, Te at 2.8 Å, which ranks 0.04 J/m² behind: electron barrier 4.34 eV, hole barrier 0.60 eV, dipole +1.99 eV and work of separation 0.32 J/m², with a bare work function of 4.62 eV for Pt₃Te₄ and Te–O nearest across (its joined cell's furthest atom, of Ba, moved 0.73 Å; less sure, for charge in r²SCAN's own bands)"], "bonding": "shortest distance across 3.38 Å (Te–O, the film's atom first); contacts within 1.17 times their covalent radii and 0.7 Å of both atoms' shortest: Te–Ba 5.8 per nm² at 3.48–4.02 Å", "structure": {"cell_A": [[7.608, 0.0, 0.0], [0.0, 20.511, 0.0], [0.0, 0.0, 44.8]], "symbols": "Ba Ba O O O Ba O Si Si O O O Ba O O O Ba Ba Ba Ba O O O Ba O Si Si O O O Ba O O O Ba Ba Ba Ba O O O Ba O Si Si O O O Ba O O O Ba Ba Ba Ba O O O Ba O Si Si O O O Ba O O O Ba Ba Ba Ba O O O Ba O Si Si O O O Ba O O O Ba Ba Ba Ba O O O Ba O Si Si O O O Ba O O O Ba Ba Ba Ba O O O Ba O Si Si O O O Ba O O O Ba Ba Ba Ba O O O Ba O Si Si O O O Ba O O O Ba Ba Ba Ba O O O Ba O Si Si O O O Ba O O O Ba Ba Ba Ba O O O Ba O Si Si O O O Ba O O O Ba Ba Te Pt Te Te Pt Pt Te Te Pt Te Te Pt Pt Te Te Pt Te Te Pt Pt Te Te Pt Te Te Pt Pt Te Te Pt Te Te Pt Pt Te Te Pt Te Te Pt Pt Te Te Pt Te Te Pt Pt Te Te Pt Te Te Pt Pt Te Te Pt Te Te Pt Pt Te Te Pt Te Te Pt Pt Te Te Pt Te Te Pt Pt Te Te Pt Te Te Pt Pt Te", "substrate_atoms": 180, "positions_from_the_learned_potential_A": [[4.02, 5.11, 6.92], [6.89, 0.66, 6.76], [4.86, 2.61, 6.95], [6.08, 6.34, 8.01], [6.07, 8.96, 7.86], [0.96, 7.55, 7.9], [3.69, 7.57, 8.03], [5.27, 7.68, 8.46], [5.23, 2.58, 8.53], [1.15, 0.05, 8.22], [1.86, 5.06, 8.17], [6.86, 2.46, 8.72], [1.88, 2.54, 8.8], [4.63, 3.93, 9.26], [4.53, 1.31, 9.29], [5.25, 7.79, 10.11], [6.91, 20.51, 10.38], [6.91, 5.06, 10.3], [3.13, 9.6, 10.15], [3.14, 5.84, 10.37], [0.89, 7.67, 10.54], [1.75, 1.25, 11.5], [1.76, 3.87, 11.49], [4.35, 2.55, 11.72], [7.04, 2.58, 11.91], [1.04, 2.56, 12.19], [1.04, 7.69, 12.19], [4.85, 5.13, 12.19], [4.85, -0.0, 12.19], [2.66, 7.69, 12.49], [5.32, 7.69, 12.7], [0.32, 9.01, 12.85], [0.32, 6.38, 12.85], [1.2, 2.56, 13.82], [2.77, 5.13, 14.08], [2.77, -0.0, 14.08], [6.58, 4.43, 14.08], [6.58, 0.7, 14.08], [4.34, 2.56, 14.34], [5.23, 6.38, 15.31], [5.23, 9.01, 15.31], [0.22, 7.69, 15.46], [2.89, 7.69, 15.67], [4.5, 7.69, 15.98], [4.5, 2.56, 15.98], [0.7, -0.0, 15.98], [0.7, 5.13, 15.98], [6.11, 2.56, 16.28], [1.17, 2.56, 16.49], [3.77, 3.88, 16.64], [3.77, 1.25, 16.64], [4.66, 7.69, 17.61], [6.23, -0.0, 17.87], [6.23, 5.13, 17.87], [2.42, 9.56, 17.87], [2.42, 5.83, 17.87], [0.19, 7.69, 18.13], [1.07, 1.25, 19.1], [1.07, 3.88, 19.1], [3.68, 2.56, 19.25], [6.34, 2.56, 19.46], [0.34, 2.56, 19.78], [0.38, 7.7, 19.78], [4.18, 5.11, 19.66], [4.22, 0.01, 19.65], [2.0, 7.69, 20.01], [4.68, 7.7, 20.21], [7.28, 9.01, 20.46], [7.27, 6.39, 20.45], [0.5, 2.59, 21.42], [2.04, 5.17, 21.72], [2.07, 0.03, 21.61], [5.86, 4.41, 21.58], [5.89, 0.66, 21.84], [3.73, 2.48, 21.82], [4.35, 6.32, 22.61], [4.42, 8.94, 22.55], [7.13, 7.75, 23.26], [2.15, 7.76, 23.24], [3.78, 7.67, 23.34], [3.7, 2.56, 23.48], [0.19, 20.45, 23.63], [7.18, 5.16, 23.71], [5.29, 2.68, 23.89], [0.41, 2.73, 24.23], [2.89, 3.9, 23.94], [2.89, 1.27, 24.03], [4.27, 7.68, 24.88], [4.96, 5.16, 25.03], [2.26, 9.56, 25.23], [4.02, 15.37, 6.92], [6.89, 10.91, 6.76], [4.86, 12.87, 6.95], [6.08, 16.6, 8.01], [6.07, 19.21, 7.86], [0.96, 17.81, 7.9], [3.69, 17.83, 8.03], [5.27, 17.94, 8.46], [5.23, 12.84, 8.53], [1.15, 10.31, 8.22], [1.86, 15.31, 8.17], [6.86, 12.72, 8.72], [1.88, 12.8, 8.8], [4.63, 14.18, 9.26], [4.53, 11.57, 9.29], [5.25, 18.05, 10.11], [6.91, 10.25, 10.38], [6.91, 15.31, 10.3], [3.13, 19.86, 10.15], [3.14, 16.09, 10.37], [0.89, 17.93, 10.54], [1.75, 11.51, 11.5], [1.76, 14.12, 11.49], [4.35, 12.81, 11.72], [7.04, 12.83, 11.91], [1.04, 12.82, 12.19], [1.04, 17.95, 12.19], [4.85, 15.38, 12.19], [4.85, 10.26, 12.19], [2.66, 17.95, 12.49], [5.32, 17.95, 12.7], [0.32, 19.26, 12.85], [0.32, 16.63, 12.85], [1.2, 12.82, 13.82], [2.77, 15.38, 14.08], [2.77, 10.26, 14.08], [6.58, 14.68, 14.08], [6.58, 10.96, 14.08], [4.34, 12.82, 14.34], [5.23, 16.63, 15.31], [5.23, 19.26, 15.31], [0.22, 17.95, 15.46], [2.89, 17.95, 15.67], [4.5, 17.95, 15.98], [4.5, 12.82, 15.98], [0.7, 10.26, 15.98], [0.7, 15.38, 15.98], [6.11, 12.82, 16.28], [1.17, 12.82, 16.49], [3.77, 14.13, 16.64], [3.77, 11.51, 16.64], [4.66, 17.95, 17.61], [6.23, 10.26, 17.87], [6.23, 15.38, 17.87], [2.42, 19.81, 17.87], [2.42, 16.08, 17.87], [0.19, 17.95, 18.13], [1.07, 11.51, 19.1], [1.07, 14.13, 19.1], [3.68, 12.82, 19.25], [6.34, 12.82, 19.46], [0.35, 12.82, 19.78], [0.38, 17.96, 19.77], [4.18, 15.38, 19.66], [4.23, 10.27, 19.65], [2.0, 17.95, 20.0], [4.67, 17.96, 20.21], [7.27, 19.27, 20.45], [7.28, 16.65, 20.47], [0.5, 12.84, 21.42], [2.04, 15.43, 21.72], [2.07, 10.29, 21.62], [5.87, 14.66, 21.59], [5.9, 10.92, 21.83], [3.74, 12.75, 21.81], [4.35, 16.58, 22.64], [4.41, 19.19, 22.57], [7.08, 17.94, 23.16], [2.1, 18.01, 23.16], [3.73, 17.93, 23.35], [3.72, 12.83, 23.46], [0.25, 10.21, 23.67], [7.17, 15.42, 23.72], [5.31, 12.96, 23.87], [0.42, 12.95, 24.25], [2.89, 14.16, 23.93], [2.94, 11.53, 24.01], [4.12, 17.92, 24.92], [4.93, 15.41, 25.06], [2.01, 19.78, 25.19], [0.98, 17.31, 38.04], [6.69, 18.49, 36.56], [6.69, 16.24, 35.11], [1.03, 17.42, 32.32], [6.73, 18.58, 31.0], [1.02, 19.77, 29.51], [1.01, 17.55, 28.17], [2.88, 13.89, 38.04], [0.98, 15.07, 36.56], [0.98, 12.82, 35.11], [2.91, 14.0, 32.29], [1.01, 15.19, 30.98], [2.92, 16.37, 29.47], [2.88, 14.15, 28.13], [4.79, 17.31, 38.04], [2.88, 18.49, 36.56], [2.88, 16.24, 35.11], [4.82, 17.41, 32.32], [2.93, 18.6, 31.01], [4.84, 19.78, 29.52], [4.82, 17.56, 28.18], [6.69, 13.89, 38.04], [4.79, 15.07, 36.56], [4.79, 12.82, 35.11], [6.71, 14.0, 32.28], [4.81, 15.18, 30.96], [6.71, 16.36, 29.47], [6.69, 14.13, 28.13], [0.98, 10.47, 38.04], [6.69, 11.65, 36.56], [6.69, 9.4, 35.11], [0.98, 10.59, 32.27], [6.68, 11.77, 30.93], [0.98, 12.98, 29.46], [0.91, 10.74, 28.19], [2.88, 7.06, 38.04], [0.98, 8.23, 36.56], [0.98, 5.98, 35.11], [2.85, 7.21, 32.3], [0.94, 8.35, 30.94], [2.85, 9.53, 29.43], [2.85, 7.26, 28.16], [4.79, 10.47, 38.04], [2.88, 11.65, 36.56], [2.88, 9.4, 35.11], [4.78, 10.6, 32.27], [2.88, 11.78, 30.94], [4.78, 12.94, 29.43], [4.74, 10.71, 28.11], [6.69, 7.06, 38.04], [4.79, 8.23, 36.56], [4.79, 5.98, 35.11], [6.65, 7.19, 32.28], [4.75, 8.36, 30.95], [6.63, 9.51, 29.43], [6.67, 7.27, 28.11], [0.98, 3.64, 38.04], [6.69, 4.81, 36.56], [6.69, 2.57, 35.11], [0.97, 3.77, 32.32], [6.67, 4.93, 30.99], [0.95, 6.09, 29.46], [0.99, 3.84, 28.17], [2.88, 0.22, 38.04], [0.98, 1.39, 36.56], [0.98, 19.66, 35.11], [2.9, 0.32, 32.35], [1.0, 1.51, 31.04], [2.88, 2.71, 29.56], [2.94, 0.49, 28.29], [4.79, 3.64, 38.04], [2.88, 4.81, 36.56], [2.88, 2.57, 35.11], [4.77, 3.77, 32.33], [2.87, 4.97, 31.0], [4.78, 6.1, 29.47], [4.8, 3.82, 28.26], [6.69, 0.22, 38.04], [4.79, 1.39, 36.56], [4.79, 19.66, 35.11], [6.7, 0.32, 32.33], [4.8, 1.51, 31.02], [6.72, 2.66, 29.52], [6.74, 0.44, 28.17]], "relaxed_positions_A": [[4.02, 5.11, 6.92], [6.89, 0.66, 6.76], [4.86, 2.61, 6.95], [6.08, 6.34, 8.01], [6.07, 8.96, 7.86], [0.96, 7.55, 7.9], [3.69, 7.57, 8.03], [5.27, 7.68, 8.46], [5.23, 2.58, 8.53], [1.15, 0.05, 8.22], [1.86, 5.06, 8.17], [6.86, 2.46, 8.72], [1.88, 2.54, 8.8], [4.63, 3.93, 9.26], [4.53, 1.31, 9.29], [5.25, 7.79, 10.11], [6.91, 20.51, 10.38], [6.91, 5.06, 10.3], [3.13, 9.6, 10.15], [3.14, 5.84, 10.37], [0.89, 7.67, 10.54], [1.75, 1.25, 11.5], [1.76, 3.87, 11.49], [4.35, 2.55, 11.72], [7.04, 2.58, 11.91], [1.04, 2.56, 12.19], [1.04, 7.69, 12.19], [4.85, 5.13, 12.19], [4.85, 0.0, 12.19], [2.66, 7.69, 12.49], [5.32, 7.69, 12.7], [0.32, 9.01, 12.85], [0.32, 6.38, 12.85], [1.2, 2.56, 13.82], [2.77, 5.13, 14.08], [2.77, 0.0, 14.08], [6.58, 4.43, 14.08], [6.58, 0.7, 14.08], [4.34, 2.56, 14.34], [5.23, 6.38, 15.31], [5.23, 9.01, 15.31], [0.22, 7.69, 15.46], [2.89, 7.69, 15.67], [4.5, 7.69, 15.98], [4.5, 2.56, 15.98], [0.7, 0.0, 15.98], [0.7, 5.13, 15.98], [6.11, 2.56, 16.28], [1.17, 2.56, 16.49], [3.77, 3.88, 16.64], [3.77, 1.25, 16.64], [4.66, 7.69, 17.61], [6.23, 0.0, 17.87], [6.23, 5.13, 17.87], [2.42, 9.56, 17.87], [2.42, 5.83, 17.87], [0.19, 7.69, 18.13], [1.07, 1.25, 19.1], [1.07, 3.88, 19.1], [3.68, 2.56, 19.25], [6.34, 2.56, 19.46], [0.34, 2.56, 19.78], [0.37, 7.7, 19.78], [4.17, 5.11, 19.68], [4.21, 0.02, 19.69], [1.99, 7.7, 20.03], [4.68, 7.7, 20.2], [7.26, 9.01, 20.46], [7.27, 6.39, 20.46], [0.49, 2.58, 21.42], [2.03, 5.17, 21.71], [2.05, 0.03, 21.59], [5.86, 4.39, 21.58], [5.86, 0.67, 21.83], [3.72, 2.5, 21.81], [4.36, 6.32, 22.61], [4.42, 8.95, 22.55], [7.12, 7.73, 23.21], [2.15, 7.75, 23.23], [3.78, 7.67, 23.33], [3.7, 2.57, 23.46], [0.2, 20.44, 23.63], [7.19, 5.17, 23.7], [5.28, 2.69, 23.88], [0.42, 2.69, 24.18], [2.88, 3.9, 23.94], [2.88, 1.27, 24.01], [4.26, 7.68, 24.89], [4.93, 5.16, 25.02], [2.27, 9.54, 25.21], [4.02, 15.37, 6.92], [6.89, 10.91, 6.76], [4.86, 12.87, 6.95], [6.08, 16.6, 8.01], [6.07, 19.21, 7.86], [0.96, 17.81, 7.9], [3.69, 17.83, 8.03], [5.27, 17.94, 8.46], [5.23, 12.84, 8.53], [1.15, 10.31, 8.22], [1.86, 15.31, 8.17], [6.86, 12.72, 8.72], [1.88, 12.8, 8.8], [4.63, 14.18, 9.26], [4.53, 11.57, 9.29], [5.25, 18.05, 10.11], [6.91, 10.25, 10.38], [6.91, 15.31, 10.3], [3.13, 19.86, 10.15], [3.14, 16.09, 10.37], [0.89, 17.93, 10.54], [1.75, 11.51, 11.5], [1.76, 14.12, 11.49], [4.35, 12.81, 11.72], [7.04, 12.83, 11.91], [1.04, 12.82, 12.19], [1.04, 17.95, 12.19], [4.85, 15.38, 12.19], [4.85, 10.26, 12.19], [2.66, 17.95, 12.49], [5.32, 17.95, 12.7], [0.32, 19.26, 12.85], [0.32, 16.63, 12.85], [1.2, 12.82, 13.82], [2.77, 15.38, 14.08], [2.77, 10.26, 14.08], [6.58, 14.68, 14.08], [6.58, 10.96, 14.08], [4.34, 12.82, 14.34], [5.23, 16.63, 15.31], [5.23, 19.26, 15.31], [0.22, 17.95, 15.46], [2.89, 17.95, 15.67], [4.5, 17.95, 15.98], [4.5, 12.82, 15.98], [0.7, 10.26, 15.98], [0.7, 15.38, 15.98], [6.11, 12.82, 16.28], [1.17, 12.82, 16.49], [3.77, 14.13, 16.64], [3.77, 11.51, 16.64], [4.66, 17.95, 17.61], [6.23, 10.26, 17.87], [6.23, 15.38, 17.87], [2.42, 19.81, 17.87], [2.42, 16.08, 17.87], [0.19, 17.95, 18.13], [1.07, 11.51, 19.1], [1.07, 14.13, 19.1], [3.68, 12.82, 19.25], [6.34, 12.82, 19.46], [0.34, 12.82, 19.78], [0.37, 17.96, 19.77], [4.17, 15.37, 19.69], [4.22, 10.28, 19.69], [1.99, 17.96, 20.02], [4.67, 17.95, 20.21], [7.26, 19.26, 20.45], [7.27, 16.65, 20.47], [0.49, 12.84, 21.42], [2.03, 15.43, 21.7], [2.06, 10.28, 21.6], [5.86, 14.65, 21.59], [5.88, 10.93, 21.82], [3.73, 12.76, 21.8], [4.35, 16.57, 22.64], [4.41, 19.19, 22.57], [7.08, 17.95, 23.16], [2.11, 18.0, 23.17], [3.73, 17.92, 23.35], [3.71, 12.83, 23.45], [0.25, 10.2, 23.66], [7.17, 15.43, 23.73], [5.29, 12.96, 23.88], [0.42, 12.93, 24.2], [2.88, 14.16, 23.93], [2.91, 11.54, 24.01], [4.12, 17.92, 24.92], [4.9, 15.4, 25.06], [2.07, 19.77, 25.18], [0.99, 17.23, 38.01], [6.69, 18.4, 36.52], [6.69, 16.16, 35.07], [1.02, 17.44, 32.32], [6.72, 18.59, 31.02], [1.0, 19.77, 29.52], [0.99, 17.54, 28.18], [2.89, 13.81, 38.01], [0.99, 14.98, 36.52], [0.99, 12.74, 35.07], [2.91, 14.01, 32.28], [1.01, 15.2, 31.01], [2.9, 16.37, 29.48], [2.88, 14.13, 28.17], [4.79, 17.23, 38.01], [2.89, 18.4, 36.52], [2.89, 16.16, 35.07], [4.81, 17.42, 32.31], [2.92, 18.61, 31.02], [4.84, 19.79, 29.52], [4.81, 17.56, 28.22], [6.69, 13.81, 38.01], [4.79, 14.98, 36.52], [4.79, 12.74, 35.07], [6.7, 14.02, 32.28], [4.8, 15.2, 30.98], [6.71, 16.36, 29.49], [6.69, 14.13, 28.17], [0.99, 10.39, 38.01], [6.69, 11.57, 36.52], [6.69, 9.32, 35.07], [0.98, 10.61, 32.28], [6.68, 11.77, 30.98], [0.98, 12.97, 29.5], [0.92, 10.74, 28.23], [2.89, 6.97, 38.01], [0.99, 8.15, 36.52], [0.99, 5.9, 35.07], [2.86, 7.22, 32.31], [0.96, 8.37, 30.97], [2.86, 9.52, 29.44], [2.86, 7.25, 28.2], [4.79, 10.39, 38.01], [2.89, 11.57, 36.52], [2.89, 9.32, 35.07], [4.78, 10.61, 32.27], [2.88, 11.78, 30.97], [4.78, 12.94, 29.46], [4.77, 10.71, 28.14], [6.69, 6.97, 38.01], [4.79, 8.15, 36.52], [4.79, 5.9, 35.07], [6.66, 7.21, 32.28], [4.75, 8.37, 30.98], [6.64, 9.51, 29.46], [6.69, 7.27, 28.15], [0.99, 3.55, 38.01], [6.69, 4.73, 36.52], [6.69, 2.48, 35.07], [0.98, 3.78, 32.31], [6.67, 4.94, 31.02], [0.96, 6.09, 29.5], [0.98, 3.84, 28.2], [2.89, 0.14, 38.01], [0.99, 1.31, 36.52], [0.99, 19.58, 35.07], [2.9, 0.33, 32.36], [1.0, 1.5, 31.07], [2.87, 2.71, 29.59], [2.93, 0.49, 28.32], [4.79, 3.55, 38.01], [2.89, 4.73, 36.52], [2.89, 2.48, 35.07], [4.77, 3.78, 32.34], [2.88, 4.98, 31.04], [4.79, 6.1, 29.48], [4.8, 3.81, 28.3], [6.69, 0.14, 38.01], [4.79, 1.31, 36.52], [4.79, 19.58, 35.07], [6.69, 0.32, 32.33], [4.8, 1.52, 31.06], [6.72, 2.65, 29.55], [6.73, 0.45, 28.18]], "largest_force_eV_per_A": 0.021}, "notes_on_the_results": {"warnings": ["Ba₃SiO₅'s bare levels, and so the dipole, are those of its partly filled plane, and may be far from a real surface's. So may the line-up, where the crystals hardly bond.", "The Fermi level has reached r²SCAN's own valence band, whose carriers hold it back, so the barriers are less sure. The edges are read just behind the relaxed atoms."]}, "run_times": ["structure search with the learned potential PET-MAD and D3 (264 atoms): 605 s on 16 vCPUs (AMD EPYC).", "r²SCAN+rVV10 potentials and edges of a bulk crystal in our DFT code (18 atoms): 9 s on 16 vCPUs (AMD EPYC).", "HSE06 band edges of a bulk crystal in our DFT code (18 atoms): 22 s on 16 vCPUs (Intel Xeon).", "r²SCAN+rVV10 relaxation of a slab in our DFT code, 5 runs (84 to 264 atoms): 162 to 2,973 s each on 16 vCPUs (Intel Xeon).", "r²SCAN+rVV10 single point of a slab in our DFT code, 2 runs (264 atoms): 1,029 to 1,223 s each on 60 vCPUs (Intel Xeon).", "r²SCAN+rVV10 single point of a slab in our DFT code, 3 runs (84 to 180 atoms): 61 to 474 s each on 16 vCPUs (Intel Xeon)."]}